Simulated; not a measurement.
{"material": "Fm-3m CaS(100) on P4₂/mnm GeO₂(100)", "family": "junctions of semiconductors and insulators", "design": {"substrate": "GeO2", "film": "CaS", "fit": 1}, "method": "One abrupt interface between two stoichiometric slabs in vacuum, at 0 K, with the film strained to the substrate. Indices are on the axes of each space group's standard setting. Each crystal was relaxed beforehand in r²SCAN+rVV10 in VASP. The learned potential PET-MAD ranked its faces and endings, and with D3 chose the arrangement, and but for magnetic metals and some other magnets set the film's thinning and inner displacements and each slab's far face, which DFT holds as they are. r²SCAN+rVV10 in our DFT code (PAW, 480 eV, dipole correction) relaxed up to 6 Å on each side of the interface, and the same atoms of each slab alone, for up to three pairs of endings. The values are those of the pair with the highest work of separation less the cost of its two cuts, which is the potential's less what the bare slabs gain in DFT. Band edges are those of the unstrained bulk crystals in HSE06, plus any spin–orbit shift from r²SCAN in VASP, lined up by the atoms' potentials in each slab's middle, and followed to the interface along any field there.", "check_against_measurements": {"summary": "The valence offsets were compared with published measurements on 103 pairs, whatever face was measured, and the conduction offsets on 40, many of them derived from measured gaps. They were 0.91 and 0.93 eV off (root mean square). Half of the valence offsets were within 0.38 eV, but 19 missed by over 1 eV, and the worst by 3.9 eV. Sorted afterwards, those with a face that is said to be made neutral by a partly filled plane, or with a warning of a field, did no better than predicting no change, and those with a gap of over 6 eV were about 1.2 eV off. The work and the dipole are unchecked. About a fifth of the library was added after this comparison: most of its magnets, ordered alloys and semimetals, every crystal of over 24 atoms, and those with Pr, Nd or a noble gas.", "properties": {"valence offset": {"bar": "missed, with a mean error in a change of 0.92 eV, against a bar of 0.35 and 1.76 for predicting no change", "least_change_taken_as_resolved": "0.95 eV"}, "conduction offset": {"bar": "missed, with a mean error in a change of 0.70 eV, against a bar of 0.35 and 1.42 for predicting no change", "least_change_taken_as_resolved": "0.95 eV"}}}, "known_limit": "Our DFT code often warns that a k-mesh, which is shifted off Γ, lacks the crystal's symmetry. For 107 bulk crystals with that warning, the HSE06 gaps were within 0.1 eV of VASP's. Its effect on the slabs is untested.", "warnings": ["Nothing tests how far the two crystals would react in time, or whether this interface could be grown. Other faces, endings or oxygen contents can give very different values."], "caution": "Some of these results are doubtful; see the notes after them.", "substrate": {"formula": "GeO2", "space_group": "P4_2/mnm", "lattice_lengths_A": [4.4, 4.4, 2.875], "face": "(100)", "cells_in_the_ending": 1, "outer_planes_before_relaxing": "O, Ge at 0.9 Å, O at 1.7 Å, O at 2.2 Å", "on_the_relaxed_bare_face": "each element's outermost atom lies at a depth of 0.0 Å for O and 1.0 Å for Ge", "hse06_gap_eV": 3.75, "r2scan_rvv10_gap_without_spin_orbit_coupling_eV": 2.51, "spin_orbit_coupling_included": true, "bare_ionisation_energy_eV": 9.57, "bare_electron_affinity_eV": 5.82}, "film": {"formula": "CaS", "space_group": "Fm-3m", "lattice_lengths_A": [5.684, 5.684, 5.684], "face": "(100)", "cells_in_the_ending": 1, "outer_planes_before_relaxing": "CaS, CaS at 2.8 Å", "on_the_relaxed_bare_face": "each element's outermost atom lies at a depth of 0.0 Å for S and 0.1 Å for Ca", "note": "The lattice lengths are the unstrained crystal's, and the bare levels the strained film's.", "hse06_gap_eV": 3.4, "r2scan_rvv10_gap_without_spin_orbit_coupling_eV": 2.75, "spin_orbit_coupling_included": false, "bare_ionisation_energy_eV": 5.45, "bare_electron_affinity_eV": 2.05}, "fit": "3 cells of CaS(100) on 4 of GeO₂(100), with [001] along [001], in 50.6 Å² and 138 atoms; the film is strained by +3.2% and +1.2% in the plane and −0.6% along its normal", "values": {"valence_offset_eV": 3.44, "conduction_offset_eV": 3.08, "work_of_separation_J_per_m2": 0.33, "shortest_distance_across_A": 2.73, "interface_dipole_eV": -0.69, "alignment": "staggered (type II), with the lower conduction edge in GeO₂ and the higher valence edge in CaS"}, "standard_errors": {"valence_offset_eV": 0.2, "conduction_offset_eV": 0.2, "interface_dipole_eV": 0.2}, "definitions": {"valence_offset_eV": "The film's valence edge less the substrate's.", "conduction_offset_eV": "The film's conduction edge less the substrate's.", "work_of_separation_J_per_m2": "The energy to part the interface into two relaxed slabs, with the film still strained.", "shortest_distance_across_A": "The shortest distance between an atom of the substrate and one of the film.", "interface_dipole_eV": "How far joining raises the film's levels against the substrate's, from where a common vacuum level puts them.", "standard_errors": "Rough allowances for tied endings, a field in a slab, charge in r²SCAN's bands or a semimetal's gap on the k-mesh. They aren't statistical, and leave out the method's own error."}, "search": ["the learned potential PET-MAD, with D3's dispersion, relaxed 32 placings, and has a work of separation of 0.50 J/m² for this one", "GeO₂ ends, before relaxing and in one cell of its face, in O, Ge at 0.9 Å, O at 1.7 Å, O at 2.2 Å", "CaS ends, before relaxing and in one cell of its face, in CaS, CaS at 2.8 Å"], "other_endings": [], "bonding": "shortest distance across 2.73 Å (Ca–O, the film's atom first); contacts within 1.17 times their covalent radii and 0.7 Å of both atoms' shortest: Ca–O 4.0 per nm² at 2.73–2.78 Å", "structure": {"cell_A": [[-5.751, 0.0, 0.0], [-2.875, -8.799, 0.0], [0.0, 0.0, 50.4]], "symbols": "O Ge O O Ge O O Ge O O Ge O O Ge O O Ge O O Ge O O Ge O O Ge O O Ge O O Ge O O Ge O O Ge O O Ge O O Ge O O Ge O O Ge O O Ge O O Ge O O Ge O O Ge O O Ge O O Ge O O Ge O O Ge O O Ge O O Ge O O Ge O O Ge O O Ge O O Ge O O Ge O Ca S Ca S Ca S Ca S Ca S Ca S Ca S Ca S Ca S Ca S Ca S Ca S Ca S Ca S Ca S Ca S Ca S Ca S Ca S Ca S Ca S", "substrate_atoms": 96, "positions_from_the_learned_potential_A": [[-5.75, -2.8, 6.63], [-4.31, -2.27, 7.6], [-5.75, -1.2, 8.38], [-4.31, -3.48, 8.99], [-5.75, -4.4, 9.8], [-4.31, -0.85, 10.65], [-5.75, -3.05, 11.16], [-4.31, -2.2, 12.01], [-5.75, -1.34, 12.86], [-4.31, -3.54, 13.35], [-5.75, -4.4, 14.21], [-4.31, -0.86, 15.06], [-5.75, -3.06, 15.55], [-4.31, -2.2, 16.41], [-5.75, -1.34, 17.26], [-4.31, -3.54, 17.75], [-5.75, -4.4, 18.61], [-4.31, -0.85, 19.49], [-5.75, -3.06, 19.99], [-4.31, -2.19, 20.8], [-5.77, -1.28, 21.66], [-4.31, -3.39, 22.22], [-5.75, -4.46, 22.99], [-4.31, -0.68, 23.93], [-2.88, -2.8, 6.63], [-1.44, -2.27, 7.6], [-2.88, -1.2, 8.38], [-1.44, -3.48, 8.99], [-2.88, -4.4, 9.8], [-1.44, -0.85, 10.65], [-2.88, -3.05, 11.16], [-1.44, -2.2, 12.01], [-2.88, -1.34, 12.86], [-1.44, -3.54, 13.35], [-2.88, -4.4, 14.21], [-1.44, -0.86, 15.06], [-2.88, -3.06, 15.55], [-1.44, -2.2, 16.41], [-2.88, -1.34, 17.26], [-1.44, -3.54, 17.75], [-2.88, -4.4, 18.61], [-1.44, -0.84, 19.48], [-2.87, -3.05, 19.99], [-1.44, -2.19, 20.79], [-2.86, -1.28, 21.65], [-1.44, -3.39, 22.28], [-2.87, -4.45, 22.99], [-1.44, -0.45, 24.09], [-5.75, -7.2, 6.63], [-4.31, -6.67, 7.6], [-5.75, -5.6, 8.38], [-4.31, -7.88, 8.99], [-5.75, -8.8, 9.8], [-4.31, -5.25, 10.65], [-5.75, -7.45, 11.16], [-4.31, -6.6, 12.01], [-5.75, -5.74, 12.86], [-4.31, -7.94, 13.35], [-2.88, 0.0, 14.21], [-4.31, -5.26, 15.06], [-5.75, -7.46, 15.55], [-4.31, -6.6, 16.41], [-5.75, -5.74, 17.26], [-4.31, -7.94, 17.75], [-2.88, 0.0, 18.61], [-4.31, -5.24, 19.49], [-5.76, -7.46, 19.99], [-4.31, -6.59, 20.8], [-5.75, -5.68, 21.66], [-4.31, -7.8, 22.24], [-2.88, -0.06, 23.0], [-4.31, -4.9, 24.01], [-2.88, -7.2, 6.63], [-7.19, -6.67, 7.6], [-2.88, -5.6, 8.38], [-7.19, -7.88, 8.99], [-2.88, -8.8, 9.8], [-7.19, -5.25, 10.65], [-2.88, -7.45, 11.16], [-7.19, -6.6, 12.01], [-2.88, -5.74, 12.86], [-7.19, -7.94, 13.35], [0.0, 0.0, 14.21], [-7.19, -5.26, 15.06], [-2.88, -7.46, 15.55], [-7.19, -6.6, 16.41], [-2.88, -5.74, 17.26], [-7.19, -7.94, 17.75], [0.0, 0.0, 18.61], [-7.19, -5.25, 19.49], [-2.87, -7.46, 19.99], [-7.19, -6.58, 20.8], [-2.88, -5.68, 21.66], [-7.19, -7.77, 22.28], [-5.74, -0.06, 23.0], [-7.19, -5.02, 24.01], [-4.33, -2.76, 43.68], [-1.45, -2.76, 43.77], [-1.45, -2.75, 40.95], [-4.33, -2.76, 40.91], [-4.33, -2.76, 38.11], [-1.45, -2.76, 38.11], [-1.45, -2.76, 35.28], [-4.33, -2.76, 35.28], [-4.33, -2.76, 32.46], [-1.45, -2.76, 32.46], [-1.45, -2.77, 29.59], [-4.33, -2.75, 29.66], [-4.32, -2.74, 26.86], [-1.45, -2.77, 26.82], [-7.2, -5.69, 43.68], [-4.33, -5.69, 43.77], [-4.33, -5.69, 40.95], [-7.2, -5.69, 40.91], [-7.2, -5.69, 38.11], [-4.33, -5.69, 38.11], [-4.33, -5.69, 35.28], [-7.2, -5.69, 35.28], [-7.2, -5.69, 32.46], [-4.33, -5.69, 32.46], [-4.33, -5.71, 29.61], [-7.2, -5.67, 29.65], [-7.2, -5.67, 26.7], [-4.33, -5.74, 26.91], [-4.33, -8.62, 43.68], [-7.2, -8.62, 43.77], [-7.2, -8.62, 40.95], [-4.33, -8.62, 40.91], [-4.33, -8.62, 38.11], [-7.2, -8.62, 38.11], [-7.2, -8.62, 35.28], [-4.33, -8.62, 35.28], [-4.33, -8.62, 32.46], [-7.2, -8.62, 32.46], [-7.2, -8.59, 29.61], [-4.33, -8.64, 29.66], [-4.32, -8.66, 26.74], [-7.2, -8.58, 26.88]], "relaxed_positions_A": [[-5.75, -2.8, 6.63], [-4.31, -2.27, 7.6], [-5.75, -1.2, 8.38], [-4.31, -3.48, 8.99], [-5.75, -4.4, 9.8], [-4.31, -0.85, 10.65], [-5.75, -3.05, 11.16], [-4.31, -2.2, 12.01], [-5.75, -1.34, 12.86], [-4.31, -3.54, 13.35], [-5.75, -4.4, 14.21], [-4.31, -0.86, 15.06], [-5.75, -3.06, 15.55], [-4.31, -2.2, 16.41], [-5.75, -1.34, 17.26], [-4.31, -3.54, 17.75], [-5.75, -4.4, 18.61], [-4.31, -0.86, 19.46], [-5.76, -3.06, 19.96], [-4.31, -2.19, 20.81], [-5.77, -1.28, 21.62], [-4.31, -3.4, 22.2], [-5.76, -4.47, 23.01], [-4.31, -0.76, 23.88], [-2.88, -2.8, 6.63], [-1.44, -2.27, 7.6], [-2.88, -1.2, 8.38], [-1.44, -3.48, 8.99], [-2.88, -4.4, 9.8], [-1.44, -0.85, 10.65], [-2.88, -3.05, 11.16], [-1.44, -2.2, 12.01], [-2.88, -1.34, 12.86], [-1.44, -3.54, 13.35], [-2.88, -4.4, 14.21], [-1.44, -0.86, 15.06], [-2.88, -3.06, 15.55], [-1.44, -2.2, 16.41], [-2.88, -1.34, 17.26], [-1.44, -3.54, 17.75], [-2.88, -4.4, 18.61], [-1.44, -0.86, 19.45], [-2.87, -3.06, 19.96], [-1.44, -2.2, 20.8], [-2.86, -1.28, 21.62], [-1.44, -3.4, 22.26], [-2.87, -4.46, 23.01], [-1.44, -0.49, 24.07], [-5.75, -7.2, 6.63], [-4.31, -6.67, 7.6], [-5.75, -5.6, 8.38], [-4.31, -7.88, 8.99], [-5.75, -8.8, 9.8], [-4.31, -5.25, 10.65], [-5.75, -7.45, 11.16], [-4.31, -6.6, 12.01], [-5.75, -5.74, 12.86], [-4.31, -7.94, 13.35], [-2.88, 0.0, 14.21], [-4.31, -5.26, 15.06], [-5.75, -7.46, 15.55], [-4.31, -6.6, 16.41], [-5.75, -5.74, 17.26], [-4.31, -7.94, 17.75], [-2.88, 0.0, 18.61], [-4.31, -5.26, 19.46], [-5.76, -7.46, 19.97], [-4.31, -6.6, 20.81], [-5.75, -5.68, 21.63], [-4.31, -7.82, 22.22], [-2.88, -0.08, 23.01], [-4.31, -4.93, 23.99], [-2.88, -7.2, 6.63], [-7.19, -6.67, 7.6], [-2.88, -5.6, 8.38], [-7.19, -7.88, 8.99], [-2.88, -8.8, 9.8], [-7.19, -5.25, 10.65], [-2.88, -7.45, 11.16], [-7.19, -6.6, 12.01], [-2.88, -5.74, 12.86], [-7.19, -7.94, 13.35], [0.0, 0.0, 14.21], [-7.19, -5.26, 15.06], [-2.88, -7.46, 15.55], [-7.19, -6.6, 16.41], [-2.88, -5.74, 17.26], [-7.19, -7.94, 17.75], [0.0, 0.0, 18.61], [-7.19, -5.26, 19.46], [-2.87, -7.46, 19.97], [-7.19, -6.59, 20.82], [-2.88, -5.68, 21.63], [-7.19, -7.79, 22.28], [-5.75, -0.08, 23.01], [-7.19, -5.06, 23.98], [-4.32, -2.76, 43.59], [-1.45, -2.76, 43.67], [-1.45, -2.76, 40.85], [-4.33, -2.76, 40.82], [-4.33, -2.76, 38.01], [-1.45, -2.76, 38.01], [-1.45, -2.76, 35.19], [-4.33, -2.76, 35.19], [-4.33, -2.76, 32.36], [-1.45, -2.76, 32.36], [-1.45, -2.77, 29.53], [-4.33, -2.75, 29.54], [-4.33, -2.75, 26.79], [-1.45, -2.77, 26.66], [-7.2, -5.69, 43.59], [-4.32, -5.69, 43.67], [-4.32, -5.69, 40.85], [-7.2, -5.69, 40.82], [-7.2, -5.69, 38.01], [-4.33, -5.69, 38.01], [-4.33, -5.69, 35.19], [-7.2, -5.69, 35.19], [-7.2, -5.69, 32.36], [-4.33, -5.69, 32.36], [-4.33, -5.71, 29.55], [-7.2, -5.68, 29.55], [-7.2, -5.67, 26.7], [-4.33, -5.74, 26.8], [-4.32, -8.63, 43.59], [-7.2, -8.62, 43.67], [-7.2, -8.62, 40.85], [-4.33, -8.62, 40.82], [-4.33, -8.63, 38.01], [-7.2, -8.63, 38.01], [-7.2, -8.63, 35.19], [-4.33, -8.63, 35.19], [-4.33, -8.63, 32.36], [-7.2, -8.63, 32.36], [-7.2, -8.6, 29.54], [-4.33, -8.65, 29.55], [-4.33, -8.66, 26.73], [-7.2, -8.58, 26.76]], "largest_force_eV_per_A": 0.031}, "notes_on_the_results": {"warnings": ["In r²SCAN's narrower gaps the two crystals' bands overlap, so charge that passes between them may make the offsets too small."]}, "run_times": ["structure search with the learned potential PET-MAD and D3 (138 atoms): 364 s on 16 vCPUs (AMD EPYC).", "r²SCAN+rVV10 potentials and edges of a bulk crystal in our DFT code, 2 runs (2 to 6 atoms): 4 s each on 16 vCPUs (AMD EPYC).", "HSE06 band edges of a bulk crystal in our DFT code, 2 runs (2 to 6 atoms): 5 to 10 s each on 16 vCPUs (AMD EPYC, Intel Xeon).", "r²SCAN+rVV10 relaxation of a slab in our DFT code, 3 runs (42 to 138 atoms): 89 to 601 s each on 16 vCPUs (AMD EPYC, Intel Xeon).", "r²SCAN+rVV10 single point of a slab in our DFT code, 3 runs (42 to 138 atoms): 36 to 145 s each on 16 vCPUs (AMD EPYC, Intel Xeon)."]}